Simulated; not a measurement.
{"formula": "KBaBiPoO6", "space_group": "P2_1/m", "property": "orbital make-up of the electronic states", "method": {"name": "r²SCAN, with Löwdin's projections of the states", "program": "our DFT code", "known_error": "In our tests on 61 crystals, our DFT code and VASP agreed within 0.05 eV on a centre and 1 point on a share nine times in ten, but another choice of orbitals often changes a share by 10 to 60% of itself, and typically moves a centre by 0.1 eV, or by 0.3 for an early metal's d and 0.7 for a metal's p."}, "notes": ["Our DFT code projects the states on free atoms' orbitals, made orthogonal by Löwdin's method, and our own script averages over energy, so counts and shares are approximate.", "A shell's centre is the mean energy of the middle 80% of its filled states, over all its element's atoms, and its marks are the means around their 10% and 90% points. Its count includes its share of the bonds, so a formally empty shell has one too.", "What a shell has below the lowest energy that is counted, as in the 2s bands of N, O and F, is left out, so its count can be short.", "Densities of states are of both spins, and are converged to about 5%, except beside narrow peaks and in dips. Those at the Fermi level are averaged over about 0.1 eV, so beside a steep edge they take in its tail.", "The empty d shell of K isn't projected on, though those of Ca, Sr and Ba are. So the other atoms' figures take in part of that weight, and can read up to about a fifth higher than they would beside one of those three.", "The rest of the states lies in shells that aren't named, such as most elements' outer s, or in no orbital, as between the atoms. Most metals' empty p shells aren't projected on, so their neighbours' counts and shares take in part of that weight.", "The empty d shell of Ba is projected on for the shares, and not for the counts.", "The d shell of Ba is wide enough to take in part of the neighbours' states, so its weight at the Fermi level can be too high.", "These states are calculated without spin–orbit coupling, which would split Ba 5p, Bi 6p and Po 6p.", "The remaining notes are on the crystal's structure and ground state.", "Nearly all the compounds of Po from which the hull is built are copies of like elements' compounds, so a missing competing phase is likelier than usual."], "caution": "The crystal's structure or ground state is in some doubt; see the notes after the results.", "structure": {"cell": {"a": 6.116, "b": 6.099, "c": 8.642, "beta": 89.98}, "sites": [["K", "2e", 0.2438, 0.25, 0.4996], ["Ba", "2e", 0.2455, 0.25, 0.0002], ["Bi", "2e", 0.7481, 0.25, 0.2587], ["Po", "2e", 0.7485, 0.25, 0.7525], ["O", "2e", 0.7142, 0.25, 0.5168], ["O", "2e", 0.7824, 0.25, 0.9952], ["O", "4f", 0.0119, 0.5094, 0.2507], ["O", "4f", 0.4901, 0.5103, 0.2169]], "relaxed_in": "r²SCAN", "starting_structure": "a guess, made by putting other elements into another crystal's structure, with its cell estimated from like compounds, by learned potentials and a fit to DFT's volumes"}, "values": {"filled_shells": {"K 3p": {"electrons_per_atom": 6.0, "centre_eV": -12.94, "lower_mark_eV": -13.0, "upper_mark_eV": -12.9}, "Ba 5p": {"electrons_per_atom": 5.9, "centre_eV": -11.49, "lower_mark_eV": -11.7, "upper_mark_eV": -10.9}, "Bi 6s": {"electrons_per_atom": 1.6, "centre_eV": -8.17, "lower_mark_eV": -11.5, "upper_mark_eV": -0.6}, "Bi 6p": {"electrons_per_atom": 1.2, "centre_eV": -4.73, "lower_mark_eV": -7.1, "upper_mark_eV": -2.7}, "Po 6p": {"electrons_per_atom": 1.4, "centre_eV": -5.42, "lower_mark_eV": -7.2, "upper_mark_eV": -3.0}, "O 2p": {"electrons_per_atom": 5.1, "centre_eV": -2.73, "lower_mark_eV": -5.7, "upper_mark_eV": -1.5}}, "states_at_the_fermi_level_per_eV_per_atom": 0.1, "mean_states_per_eV_per_atom_in_ranges_from_the_fermi_level": {"−1.5 to 0 eV": 0.21, "−0.3 to 0 eV": 0.15, "0 to 0.3 eV": 0.044, "0 to 1.5 eV": 0.11}, "shares_at_the_fermi_level_percent": {"O 2p": 67, "Bi 6s": 18, "Bi 6p": 3, "Po 6p": 2, "the rest": 10}, "states_at_the_fermi_level_per_eV_per_atom_of_its_element": {"Ba 5d": 0.002, "Bi 6s": 0.18, "Bi 6p": 0.032, "Po 6p": 0.018, "O 2p": 0.11}}, "ground_state": {"method": "r²SCAN", "program": "our DFT code", "energy_above_hull_meV_per_atom": 6, "magnetic_order": "none"}, "notes_on_the_results": {"notes": ["Energies are from the Fermi level, and states are counted down to −12 eV, or −17 for K 3p, Ba 5p and Bi 6s. A shell may have gaps between its marks, so its centre is a mean and needn't be a level. Weight in a distant band can pull a mark far out, and the centre too.", "Within 1.5 eV of the Fermi level the density of states, per eV and atom and averaged over about 0.1 eV, is highest (0.92) at the lower end of that range. Within 1.5 eV of the Fermi level it is lowest (0.042) at +0.15 eV.", "The remaining notes are on the crystal's structure and ground state.", "The crystal lies 6 meV per atom above another structure of this formula, one built by analogy with a form of KBaCeBiO₆, in space group P4_2/mmc.", "The ground state's bands, in r²SCAN, touch or overlap only slightly, and that functional can close a real gap."]}, "run_times": {"this_property": ["Our DFT code, r²SCAN single point with density of states, 2 runs (20 atoms, 144 k-points, 968-point k-mesh for the density of states): 78 s to 1.7 min each on 16 vCPUs (Intel Xeon).", "Of these, the runs added for the analysis of the shells (methods run: r²SCAN) used 21 vCPU-minutes.", "Of these, the runs added for the analysis of the Fermi level (methods run: r²SCAN) used 27 vCPU-minutes.", "A calculation may also rest on runs that weren't added for it."]}}